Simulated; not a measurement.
{"series": "The size of Ni on a site of In in crystals with a gap, at the charge -1", "what_changes": "the host", "about": "These values are gathered from the members' own records, and the series may have further members that aren't given here. A pair of members is compared in the methods that have both. The methods disagree on it if two put it in opposite orders, each by more than any stated margin, and it's otherwise too close to tell if one is within that margin. Signs are counted likewise. A percentage is null where the mean size is within the margin. Agreement between methods doesn't show that they're right.", "quantities": [{"quantity": "the relaxation volume with the Fermi level tied to the valence band's edge, in Å³", "methods_and_checks": ["Plane-wave PAW DFT, from supercells' stresses, with each method on its own lattice. Against measurements, and as a share of their mean size, HSE06 missed the volumes of 12 dopants in Si, Ge, GaAs and diamond by 20% on average, the pressure shifts of 16 levels in Si, Ge, GaAs and InP by 19%, and the traceless dipoles of 6 defects in Si and diamond by 26%, with every clear sign right. Most of those levels' shifts are largely the band's own. No other host was checked, and so no oxide or nitride."], "members": [{"member": "bixbyite In2O3", "HSE06": -4.7, "DD-r²SCAN": -4.6, "r²SCAN": -5.5}, {"member": "zinc-blende InP", "HSE06": -15.5, "DD-r²SCAN": -16.7, "r²SCAN": -19.5}], "agreement": {"margin": 0.7, "all methods": {"on_each_member's_sign": {"agree": 2, "disagree": 0}, "on_each_pair's_order": {"agree": 1, "disagree": 0}}, "DD-r²SCAN against HSE06": {"on_each_member's_sign": {"agree": 2, "disagree": 0}, "on_each_pair's_order": {"agree": 1, "disagree": 0}, "mean_difference": -0.55, "mean_absolute_difference_as_percent_of_the_mean_size": 6.4, "mean_absolute_difference_in_changes_between_members_as_percent_of_their_mean_size": 12.0}, "r²SCAN against HSE06": {"on_each_member's_sign": {"agree": 2, "disagree": 0}, "on_each_pair's_order": {"agree": 1, "disagree": 0}, "mean_difference": -2.4, "mean_absolute_difference_as_percent_of_the_mean_size": 23.8, "mean_absolute_difference_in_changes_between_members_as_percent_of_their_mean_size": 29.6}}}]}